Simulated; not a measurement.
{"formula": "Ba3Al2S6", "space_group": "C2/c", "property": "lattice thermal conductivity", "of": {"temperature_K": 300}, "method": {"name": "the phonons' Boltzmann equation with three-phonon, four-phonon and isotope scattering, and wave-like tunnelling between branches, on forces from r²SCAN+rVV10", "program": "The DFT code, phono3py 4.13 and FourPhonon 1.3, with our own scripts for the force constants", "known_error": "In our test of r²SCAN near 300 K on 44 crystals that are bonded in three dimensions, it lay typically 13% above single crystals' measured values and 50% above polycrystals', and one in ten was off by a factor of 2."}, "notes": ["The crystal is taken as perfectly ordered, and any mixing of its elements on one kind of site, as in a solid solution, would usually lower the conductivity, and greatly if their masses differ widely.", "The conductivity is a mean over directions, for the perfect lattice as it is at 0 K, whether or not that survives to this temperature.", "The force constants were fitted to the forces in 70 randomly displaced supercells, with Born charges found by perturbation theory with r²SCAN.", "The strongest bonds set the cubic forces' share, which says little of a loosely held atom.", "The carriers' medians are weighted by the heat that each mode carries, and that of the free path needn't be the product of the other two. These medians follow whichever modes still carry the heat, so more scattering can raise them.", "Branches are counted from the lowest at each wavevector.", "The phonons' mesh has 294 wavevectors, and a listed mode's share of the heat is that of all its equivalent wavevectors together. The modes nearest Γ also stand for the longer waves that the mesh misses, so their shares, and those of the lowest frequencies, depend on the mesh.", "Tunnelling between branches is in the conductivity, and is left out of the shares of the heat and of the medians.", "An element's sites are numbered in the order in which the structure lists them.", "Wavevectors q are in the reciprocal axes of the conventional cell. After ≡ comes the shortest equivalent one.", "The remaining notes are on the crystal's structure and ground state.", "The gap in r²SCAN+rVV10 is typically 20 to 30% too narrow, by our tests."], "caution": "Some of these results are doubtful; see the notes after them.", "structure": {"cell": {"a": 9.053, "b": 14.452, "c": 8.983, "beta": 91.94}, "sites": [["Ba", "4e", 0, 0.0358, 0.25], ["Ba", "8f", 0.0987, 0.3627, 0.01], ["Al", "8f", 0.1831, 0.1652, 0.5672], ["S", "8f", 0.0587, 0.1433, 0.9565], ["S", "8f", 0.1833, 0.4503, 0.3366], ["S", "8f", 0.2273, 0.3069, 0.6675]], "relaxed_in": "r²SCAN+rVV10", "starting_structure": "a guess, made by putting other elements into another crystal's structure, and relaxing or resizing it with learned potentials"}, "values": {"conductivity_W_per_m_K": 1.1, "conductivity_by_axis_W_per_m_K": {"a": 1.3, "b": 0.73, "c": 1.1}, "isotopically_pure_conductivity_W_per_m_K": 1.1, "conductivity_in_100_nm_grains_W_per_m_K": 0.82, "conductivity_by_axis_within_one_100_nm_grain_W_per_m_K": {"a": 1.0, "b": 0.61, "c": 0.85}, "frequency_below_which_heat_is_carried_in_100_nm_grains_cm-1": {"50%": 37, "90%": 163}, "percent_of_heat_by_the_lowest_three_branches_in_100_nm_grains": 64, "lattice_thermal_diffusivity_mm2_per_s": 0.76, "isochoric_heat_capacity_MJ_per_m3_K": 1.4, "heat_carriers": {"median_free_path_nm": 19, "median_speed_km_per_s": 2.0, "median_lifetime_ps": 8.5, "percent_of_heat_capacity_that_carries_half_the_heat": 0.64}, "frequency_below_which_heat_is_carried_cm-1": {"50%": 32, "90%": 98}, "percent_of_heat_by_frequency_cm-1": {"0 to 25": 32, "25 to 50": 44, "50 to 75": 10, "75 to 100": 5, "100 to 125": 1, "125 to 150": 1, "150 to 175": 1, "175 to 200": 1, "200 to 225": 1, "over 225": 5}, "percent_of_heat_by_branch": {"1": 25, "2": 27, "3": 20, "4": 5, "5": 3, "6": 1, "7 to 66": 19}, "modes_that_carry_the_most_heat": [{"branch": 2, "at": "q = (1/7, 0, 0)", "equivalent_wavevectors": 2, "frequency_cm-1": 12, "speed_km_per_s": 2.2, "lifetime_ps": 100, "percent_of_heat": 4.0}, {"branch": 2, "at": "q = (0, 0, 1/7)", "equivalent_wavevectors": 2, "frequency_cm-1": 12, "speed_km_per_s": 2.3, "lifetime_ps": 81, "percent_of_heat": 3.6}, {"branch": 3, "at": "q = (0, 0, 1/7)", "equivalent_wavevectors": 2, "frequency_cm-1": 20, "speed_km_per_s": 3.7, "lifetime_ps": 31, "percent_of_heat": 3.5}, {"branch": 3, "at": "q = (1/7, 0, 0)", "equivalent_wavevectors": 2, "frequency_cm-1": 27, "speed_km_per_s": 4.9, "lifetime_ps": 17, "percent_of_heat": 3.3}, {"branch": 3, "at": "q = (0, 1/3, 0)", "equivalent_wavevectors": 2, "frequency_cm-1": 34, "speed_km_per_s": 4.2, "lifetime_ps": 14, "percent_of_heat": 3.2}, {"branch": 1, "at": "q = (1/7, 0, 0)", "equivalent_wavevectors": 2, "frequency_cm-1": 12, "speed_km_per_s": 2.3, "lifetime_ps": 65, "percent_of_heat": 2.7}, {"branch": 3, "at": "q = (1/7, 0, −1/7)", "equivalent_wavevectors": 2, "frequency_cm-1": 32, "speed_km_per_s": 4.4, "lifetime_ps": 14, "percent_of_heat": 2.1}, {"branch": 1, "at": "q = (0, 0, 1/7)", "equivalent_wavevectors": 2, "frequency_cm-1": 11, "speed_km_per_s": 2.1, "lifetime_ps": 57, "percent_of_heat": 2.0}], "heat_capacity_weighted_anharmonic_linewidth_percent_of_frequency": 2.8, "cubic_forces_at_classical_thermal_displacements_percent_of_harmonic": 19, "four_phonon_percent_of_heat_carrying_phonons_scattering": 8, "tunnelling_percent_of_conductivity": 15}, "ground_state": {"method": "r²SCAN+rVV10", "program": "dft", "energy_above_hull_meV_per_atom": 3, "magnetic_order": "none"}, "notes_on_the_results": {"notes": ["The conductivity would be 7% higher without four-phonon scattering, and 1% lower in the relaxation-time approximation.", "Our own correction for the longest sound waves, which phono3py's mesh samples poorly, gives 13% of the conductivity.", "The grains' walls are taken to scatter every phonon. The conductivity in grains includes 0.16 W/(m K) of tunnelling, which was calculated again with the walls' scattering added to the modes' widths. The values by axis within one grain include tunnelling.", "Tunnelling isn't calculated again for the mean values without four-phonon scattering and with one isotope of each element, but is held at 0.16 W/(m K).", "By the fitted force constants, the lowest optical mode at Γ is 44 cm⁻¹, moving the atoms mostly along c, with 87% of its kinetic energy on Ba (85% on Ba2) and 11% on S; and the lowest mode of the waves that double the cell, at the zone-boundary point q = (1, 0, 0) ≡ (0, 1, 0), is 9 cm⁻¹, moving the atoms mostly along c, with 78% of its kinetic energy on Ba (75% on Ba2) and 20% on S (11% on S2). Under 40 cm⁻¹ the fit can be off by tens of cm⁻¹, and can hide a weak instability. A mode can be low because its atoms are heavy, so these shares needn't show which atom is held most loosely.", "In its harmonic spectrum, by frozen waves, a mode at Γ or on the zone's boundary is too soft, beside the calculation's noise, to be sure of its frequency or that it's real."]}, "run_times": {"this_property": ["Drawing of randomly displaced supercells: 2 s on 4 vCPUs (Intel Xeon).", "r²SCAN+rVV10 single point, 74 runs: from 8 s (66 atoms, 4 k-points) to 36 s (110 atoms, 2×2×2 k-mesh) on 16 vCPUs, summing to 22 min.", "r²SCAN DFPT permittivity and Born charges with their ground state (22 atoms, 16 k-points, further k-points of its own for the field's response): 21 s on 16 vCPUs (AMD EPYC).", "phono3py and FourPhonon, phonon Boltzmann transport with three-phonon scattering and randomly sampled four-phonon processes, after a fit of force constants to given forces (22 atoms, 294 three-phonon q-points): 6.8 min on 16 vCPUs (AMD EPYC).", "Together these used 7.8 vCPU-hours."]}}